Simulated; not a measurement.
{"formula": "ScNiGaN", "space_group": "P4/nmm", "property": "plasma frequency and Fermi velocity", "method": {"name": "r²SCAN", "program": "The DFT code and BoltzTraP2 26.3.1", "known_error": "In our tests on 28 metals, its plasma frequencies missed the measured ones by 13% in the median and were mostly too high, most of all in the magnets Fe and FeSn, at 1.7 and 2.6 times the measured."}, "notes": ["BoltzTraP2 interpolated the bands from 3318 irreducible k-points. The sums over the Fermi surface are at 300 K, without spin–orbit coupling. The plasma frequency is Drude's, unscreened. All electrons are taken to have one mean free path λ, which isn't calculated. Correlations that make electrons heavier are left out."], "caution": "The crystal's structure or ground state is in some doubt; see the notes after the results.", "values": {"plasma_frequency_eV": 4.02, "rms_fermi_velocity_1e5_m_per_s": 4.75, "resistivity_times_mean_free_path_1e-16_ohm_m2": 15.1, "lowest_plasma_frequency_eV": 3.6, "highest_plasma_frequency_eV": 4.21, "resistivity_times_mean_free_path_along_best_axis_1e-16_ohm_m2": 13.2, "resistivity_times_mean_free_path_along_worst_axis_1e-16_ohm_m2": 21.3}, "structure": {"origin_choice": 2, "cell": {"a": 3.341, "c": 9.269}, "sites": [["Sc", "2c", 0.25, 0.25, 0.3842], ["Ni", "2a", 0.75, 0.25, 0], ["Ga", "2c", 0.25, 0.25, 0.8226], ["N", "2c", 0.25, 0.25, 0.61]], "relaxed_in": "r²SCAN", "starting_structure": "a guess, made by putting other elements into a structure that a learned potential had relaxed, and scaling its cell"}, "ground_state": {"method": "r²SCAN", "program": "dft", "energy_above_hull_meV_per_atom": 364, "magnetic_order": "none"}, "notes_on_the_results": {"notes": ["The plasma frequency is 4.21 eV in the ab plane and 3.60 along c, with a root mean square of 4.02. On their own k-mesh, these sums have 0.35 states per eV and atom at the Fermi level.", "The resistivity times λ is 13.2 × 10⁻¹⁶ Ω m² in the ab plane and 21.3 along c, with a harmonic mean of 15.1.", "The remaining notes are on the crystal's structure and ground state.", "The crystal's relaxation moved far from the starting structure."]}, "run_times": {"this_property": ["r²SCAN single point with band energies, 2 runs (8 atoms, 432 k-points): 12 s (bands at 84 k-points) and 18 s (bands at 192 k-points) on 4 vCPUs (AMD EPYC).", "r²SCAN single point with band energies, 8 runs (8 atoms, 432 k-points): from 8 s (bands at 320 k-points) to 17 s (bands at 1,659 k-points) on 16 vCPUs (AMD EPYC), summing to 95 s.", "BoltzTraP2, band interpolation and Boltzmann transport, 4 runs (8 atoms, 6 bands): from 4 s (84 irreducible k-points) to 12 s (1,245 irreducible k-points) on 4 vCPUs (AMD EPYC), summing to 31 s.", "BoltzTraP2, band interpolation and Boltzmann transport (8 atoms, 6 bands, 3,318 irreducible k-points): 80 s on 32 vCPUs (AMD EPYC).", "Together these used 72 vCPU-minutes."]}}